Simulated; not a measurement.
{"property": "the binding of an adsorbed atom to a step, and its effect on the step's energy", "crystal": "fcc Ir", "terrace": "(111)", "step": "the B step (close-packed, with a triangular microfacet)", "guest": "N", "series": ["Adsorbed atoms at the B step (close-packed, with a triangular microfacet) on Ir(111), by the guest", "N adsorbed at steps, by the surface and its step"], "method": "Plane-wave PAW DFT in VASP 6.6.1, in r²SCAN+rVV10, PBEsol and RPBE, with the datasets N and Ir (made for PBE), a cutoff of 400 eV and 0.3 eV of first-order Methfessel–Paxton smearing, from which the energies are extrapolated to none. In rVV10, b is 11.95. PBEsol relaxed the atoms, keeping their symmetry, until no force passed 0.020 eV/Å, with rough real-space projectors and 8 k-points in the whole zone. Each method's energy is a single point on that structure, stretched to the method's own bulk lattice, on 18 k-points in PBEsol and as dense a mesh in the others. The runs have no spin. There is no spin–orbit, zero-point or thermal term. No reconstruction was tried, though some real faces and edges have one. The slab is a (332) vicinal face of 81 atoms, about 5 layers thick with its lowest 39 atoms held, whose terraces are 12.5 Å wide. It has one guest in each 8.1 Å along the steps. All sites share that cell and k-mesh, and the single points have a dipole correction.", "definitions": "The guest was relaxed from 4 hollow, bridge and top sites in the terrace's middle, and from 7 at the step: the hollows beside its edge or its foot, which is the lower terrace's first bare row, and the edge's bridges and tops. Of those starts, 3 were stopped after at most 15 steps, while still moving and over 0.5 eV above the lowest at the same place. Starts that ended alike are listed once, and one that slid to a repeat of a terrace's site nearer to a step is left out, though it can lie lower. Up to three sites at each place, within 0.15 eV of its lowest, then had each method's single point. No vibrations were calculated, so some sites may be saddles. Sites under the surface, at kinks or in place of a host's atom weren't tried, and may lie lower. The binding is the lowest energy in the terrace's middle less the lowest at the step, so a positive one means that the guest gathers at steps. The ratio of occupancies is the Boltzmann factor of that alone, for dilute guests in equilibrium. The change in the step's energy is for moving one guest from the terraces to each 8.1 Å of step. Distances are PBEsol's, with the edge and the terrace's plane taken at the unrelaxed sites, and neighbours' coordinates are along the step, across it towards the lower terrace, and up from the terrace. A change in the work function is from the clean slab's, is converged only to about 0.04 eV, and is left out where a run's density hadn't settled enough for that.", "known_errors": "This method missed our check against 30 observations of whether a guest gathers at steps, which asked it to beat always guessing steps. The sign of r²SCAN+rVV10's binding was right in 27 of the 29 that it was run on, and PBEsol's and RPBE's in 28 of 30, exactly as many as by that guess. Every wrong sign was that of a binding within about 0.06 eV of zero, and r²SCAN+rVV10's for Fe in Pt compared unlike magnetic states. The test is weak: only two of the observed guests stay on terraces, several were seen as rows and not as single atoms, and it doesn't test the binding's size. Those counts are for our usual k-mesh. On a denser one, r²SCAN+rVV10's binding of S on Cu(100) goes from just under zero to 0.02 eV, which makes that sign wrong too. The cell's size is the largest numerical error that we found. In PBEsol tests of guests on Cu, Mo and Ru, terraces about 1.5 times as wide moved the binding by 0.01 to 0.12 eV, which is 5 to 40% of those over 0.1 eV. From five to seven layers, that of Cu in Mo ranged from 0.30 to 0.35 eV. From five to eight, that of In in Cu fell from 0.13 to 0.09 eV, though on a denser k-mesh only from 0.11 to 0.10. Denser meshes moved four guests' bindings by at most 0.02 eV (17%), but that of S on a thinner slab of Cu(100) from 0.03 to 0.06 eV. For 40 guests on Cu and Ag that we chose for their sensitivity to the mesh, one 1.4 times as dense each way as our usual one moved the bindings by a median of 0.03 eV and by at most 0.05 eV, and those over 0.1 eV by 4 to 30%. On Al, a mesh 1.7 times as dense each way as our usual one moved them by up to 0.05 eV, which took that of Ag from 0.25 to 0.20 eV (20%). Relaxing in each method moved those of In and O on Cu, which have no spin, by under 0.01 eV (5%). In r²SCAN+rVV10 it lowered that of Mo in Cu, whose moment differs between methods, by 0.03 eV (19%). Randomly moved starts found no lower site in four cases.", "binding_to_the_step_eV": {"r²SCAN+rVV10": 0.43, "PBEsol": 0.38, "RPBE": 0.44}, "agreement": "The methods agree on its sign, and their range is 14% of their mean.", "lowest_at_the_step": {"r²SCAN+rVV10": "site 3", "PBEsol": "site 3", "RPBE": "site 3"}, "check_of_the_k_mesh": "On the relaxations' mesh, which is about 1.5 times as coarse each way, PBEsol's binding changes by +1 meV (0%), and its energies relative to the terrace by up to 1 meV. The values' own mesh usually errs by much less.", "log10_of_the_ratio_of_the_best_step_site's_occupancy_to_the_best_terrace_site's": {"25 °C": {"r²SCAN+rVV10": 7.2, "PBEsol": 6.5, "RPBE": 7.5}, "200 °C": {"r²SCAN+rVV10": 4.5, "PBEsol": 4.1, "RPBE": 4.7}, "400 °C": {"r²SCAN+rVV10": 3.2, "PBEsol": 2.9, "RPBE": 3.3}}, "change_in_the_step's_energy_at_this_coverage_meV_per_ang": {"r²SCAN+rVV10": -52, "PBEsol": -47, "RPBE": -54}, "clean_step_energy_from_thicker_slabs_meV_per_ang": {"r²SCAN+rVV10": 237, "PBEsol": 239, "RPBE": 188}, "sites": [{"site": 1, "place": "on the terrace, in an hcp hollow", "nearest_atoms": "3 Ir of the terrace at 1.95 to 1.96 Å", "above_the_terrace's_plane_ang": 1.08, "energy_relative_to_the_lowest_on_the_terrace_eV": {"r²SCAN+rVV10": 0.0, "PBEsol": 0.0, "RPBE": 0.0}, "change_in_the_work_function_eV": {"PBEsol": 0.03}, "neighbours_from_the_guest_ang": ["Ir -1.41 -0.81 -1.09", "Ir 1.41 -0.81 -1.09", "Ir 0.00 1.63 -1.09"]}, {"site": 2, "place": "on the terrace, in an fcc hollow", "nearest_atoms": "3 Ir of the terrace at 1.96 to 1.97 Å", "above_the_terrace's_plane_ang": 1.19, "energy_above_this_place's_lowest_in_the_relaxations_eV": {"PBEsol": 0.16}}, {"site": 3, "place": "at the step", "nearest_atoms": "2 Ir of the edge at 1.85 Å", "beyond_the_edge_ang": 0.49, "above_the_edge_ang": 0.99, "energy_relative_to_the_lowest_on_the_terrace_eV": {"r²SCAN+rVV10": -0.43, "PBEsol": -0.38, "RPBE": -0.44}, "change_in_the_work_function_eV": {"PBEsol": 0.22}, "neighbours_from_the_guest_ang": ["Ir -1.41 -0.61 -1.03", "Ir 1.41 -0.61 -1.03", "Ir 0.00 -2.95 -1.06", "Ir 0.00 0.34 -3.21"]}, {"site": 4, "place": "at the step, in an fcc hollow", "nearest_atoms": "2 Ir of the edge at 1.95 Å and 1 Ir of the terrace at 2.02 Å", "beyond_the_edge_ang": -0.72, "above_the_edge_ang": 1.18, "energy_above_this_place's_lowest_in_the_relaxations_eV": {"PBEsol": 0.2}}, {"site": 5, "place": "at the step, in an hcp hollow", "nearest_atoms": "1 Ir of the edge at 1.95 Å and 2 Ir of the terrace at 1.96 Å", "beyond_the_edge_ang": -1.64, "above_the_edge_ang": 1.09, "energy_above_this_place's_lowest_in_the_relaxations_eV": {"PBEsol": 0.57}}, {"site": 6, "place": "at the step", "nearest_atoms": "1 Ir of the terrace at 1.99 Å, 1 Ir of the edge at 2.01 Å and 2 Ir of the foot at 2.05 Å", "beyond_the_edge_ang": 1.65, "above_the_edge_ang": -0.94, "energy_above_this_place's_lowest_in_the_relaxations_eV": {"PBEsol": 0.91}}, {"site": 7, "place": "at the step, in an fcc hollow", "nearest_atoms": "2 Ir of the terrace at 1.97 Å and 1 Ir of the foot at 2.03 Å", "beyond_the_edge_ang": 2.5, "above_the_edge_ang": -0.94, "energy_above_this_place's_lowest_in_the_relaxations_eV": {"PBEsol": 1.04}}], "clean_slab_in_PBEsol": {"work_function_eV": 5.41, "atom_of_the_terrace": {"neighbours_within_3.3_ang": 9, "filled_d_states'_centre_relative_to_the_Fermi_level_eV": -3.15}, "atom_of_the_foot": {"neighbours_within_3.3_ang": 11, "filled_d_states'_centre_relative_to_the_Fermi_level_eV": -3.54}, "atom_of_the_edge": {"neighbours_within_3.3_ang": 7, "filled_d_states'_centre_relative_to_the_Fermi_level_eV": -2.91}}, "bulk_lattices_ang": {"r²SCAN+rVV10": {"a": 3.848}, "PBEsol": {"a": 3.835}, "RPBE": {"a": 3.888}}, "run_times": ["r²SCAN+rVV10 fit of a bulk lattice, in VASP (1 atoms): 113 s on 16 vCPUs (AMD EPYC).", "PBEsol fit of a bulk lattice, in VASP (1 atoms): 34 s on 16 vCPUs (AMD EPYC).", "RPBE fit of a bulk lattice, in VASP (1 atoms): 33 s on 16 vCPUs (AMD EPYC).", "PBEsol relaxation of a slab, in VASP (27 atoms): 611 s on 16 vCPUs (AMD EPYC).", "PBEsol relaxation of a slab, in VASP, 8 runs (82 atoms): 828 to 2,212 s each on 32 vCPUs (AMD EPYC, Intel Xeon).", "PBEsol relaxation of a slab, in VASP, which ended unfinished, 4 runs (82 atoms): 1,274 to 2,803 s each on 32 vCPUs (AMD EPYC, Intel Xeon).", "PBEsol single point of a slab, in VASP, 4 runs (81 to 82 atoms): 1,035 to 1,304 s each on 32 vCPUs (AMD EPYC).", "r²SCAN+rVV10 single point of a slab, in VASP, 2 runs (82 atoms): 1,859 to 2,034 s each on 32 vCPUs (AMD EPYC, Intel Xeon).", "RPBE single point of a slab, in VASP, 2 runs (82 atoms): 1,456 to 1,600 s each on 32 vCPUs (AMD EPYC)."]}